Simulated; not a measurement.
{"formula": "La5In3O", "space_group": "I4/mcm", "property": "plasma frequency and Fermi velocity", "method": {"name": "r²SCAN", "program": "The DFT code and BoltzTraP2 26.3.1", "known_error": "In our tests on 28 metals, its plasma frequencies missed the measured ones by 13% in the median and were mostly too high, most of all in the magnets Fe and FeSn, at 1.7 and 2.6 times the measured."}, "notes": ["BoltzTraP2 interpolated the bands from 50 irreducible k-points. The sums over the Fermi surface are at 300 K, without spin–orbit coupling. The plasma frequency is Drude's, unscreened. All electrons are taken to have one mean free path λ, which isn't calculated. Correlations that make electrons heavier are left out."], "values": {"plasma_frequency_eV": 1.33, "rms_fermi_velocity_1e5_m_per_s": 2.08, "resistivity_times_mean_free_path_1e-16_ohm_m2": 65.1, "lowest_plasma_frequency_eV": 1.23, "highest_plasma_frequency_eV": 1.37, "resistivity_times_mean_free_path_along_best_axis_1e-16_ohm_m2": 59.7, "resistivity_times_mean_free_path_along_worst_axis_1e-16_ohm_m2": 79.2}, "structure": {"cell": {"a": 8.604, "c": 15.01}, "sites": [["La", "4c", 0, 0, 0], ["La", "16l", 0.1581, 0.6581, 0.1557], ["In", "4a", 0, 0, 0.25], ["In", "8h", 0.3761, 0.8761, 0], ["O", "4b", 0, 0.5, 0.25]], "relaxed_in": "r²SCAN", "starting_structure": "a guess, made by putting other elements into another crystal's structure, and relaxing or resizing it with learned potentials"}, "ground_state": {"method": "r²SCAN", "program": "dft", "energy_above_hull_meV_per_atom": 12, "magnetic_order": "none"}, "notes_on_the_results": {"notes": ["The plasma frequency is 1.37 eV in the ab plane and 1.23 along c, with a root mean square of 1.33. On their own k-mesh, these sums have 0.48 states per eV and atom at the Fermi level.", "The resistivity times λ is 59.7 × 10⁻¹⁶ Ω m² in the ab plane and 79.2 along c, with a harmonic mean of 65.1."]}, "run_times": {"this_property": ["r²SCAN single point with band energies, 3 runs (18 atoms, 5×5×5 k-mesh): from 19 s (bands at 20 k-points) to 70 s (bands at 320 k-points) on 16 vCPUs (AMD EPYC), summing to 1.9 min.", "BoltzTraP2, band interpolation and Boltzmann transport, 2 runs (18 atoms, 11 bands): 3 s (20 irreducible k-points) and 3 s (50 irreducible k-points) on 4 vCPUs (AMD EPYC).", "Together these used 31 vCPU-minutes."]}}